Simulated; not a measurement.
{"material": "I-42d CdSiAs₂(110) on Fm-3m YN(100)", "family": "junctions of semiconductors and insulators", "design": {"substrate": "YN", "film": "CdSiAs2", "fit": 1}, "method": "One abrupt interface between two stoichiometric slabs in vacuum, at 0 K, with the film strained to the substrate. Indices are on the axes of each space group's standard setting. Each crystal was relaxed beforehand in r²SCAN+rVV10 in VASP. The learned potential PET-MAD ranked its faces and endings, and with D3 chose the arrangement, and but for magnetic metals and some other magnets set the film's thinning and inner displacements and each slab's far face, which DFT holds as they are. r²SCAN+rVV10 in our DFT code (PAW, 480 eV, dipole correction) relaxed up to 6 Å on each side of the interface, and the same atoms of each slab alone, for up to three pairs of endings. The values are those of the pair with the highest work of separation less the cost of its two cuts, which is the potential's less what the bare slabs gain in DFT. Band edges are those of the unstrained bulk crystals in HSE06, plus any spin–orbit shift from r²SCAN in VASP, lined up by the atoms' potentials in each slab's middle, and followed to the interface along any field there.", "check_against_measurements": {"summary": "The valence offsets were compared with published measurements on 103 pairs, whatever face was measured, and the conduction offsets on 40, many of them derived from measured gaps. They were 0.91 and 0.93 eV off (root mean square). Half of the valence offsets were within 0.38 eV, but 19 missed by over 1 eV, and the worst by 3.9 eV. Sorted afterwards, those with a face that is said to be made neutral by a partly filled plane, or with a warning of a field, did no better than predicting no change, and those with a gap of over 6 eV were about 1.2 eV off. The work and the dipole are unchecked. About a fifth of the library was added after this comparison: most of its magnets, ordered alloys and semimetals, every crystal of over 24 atoms, and those with Pr, Nd or a noble gas.", "properties": {"valence offset": {"bar": "missed, with a mean error in a change of 0.92 eV, against a bar of 0.35 and 1.76 for predicting no change", "least_change_taken_as_resolved": "0.95 eV"}, "conduction offset": {"bar": "missed, with a mean error in a change of 0.70 eV, against a bar of 0.35 and 1.42 for predicting no change", "least_change_taken_as_resolved": "0.95 eV"}}}, "known_limit": "Our DFT code often warns that a k-mesh, which is shifted off Γ, lacks the crystal's symmetry. For 107 bulk crystals with that warning, the HSE06 gaps were within 0.1 eV of VASP's. Its effect on the slabs is untested.", "warnings": ["Nothing tests how far the two crystals would react in time, or whether this interface could be grown. Other faces, endings or oxygen contents can give very different values."], "substrate": {"formula": "YN", "space_group": "Fm-3m", "lattice_lengths_A": [4.887, 4.887, 4.887], "face": "(100)", "cells_in_the_ending": 1, "outer_planes_before_relaxing": "YN, YN at 2.4 Å", "on_the_relaxed_bare_face": "each element's outermost atom lies at a depth of 0.0 Å for Y and 0.0 Å for N", "hse06_gap_eV": 1.06, "r2scan_rvv10_gap_without_spin_orbit_coupling_eV": 0.55, "spin_orbit_coupling_included": true, "bare_ionisation_energy_eV": 3.99, "bare_electron_affinity_eV": 2.92}, "film": {"formula": "CdSiAs2", "space_group": "I-42d", "lattice_lengths_A": [5.9, 5.9, 10.918], "face": "(110)", "cells_in_the_ending": 1, "outer_planes_before_relaxing": "CdSiAs, As at 0.3 Å, CdSiAs at 2.2 Å, As at 2.4 Å", "on_the_relaxed_bare_face": "each element's outermost atom lies at a depth of 0.0 Å for As, 0.8 Å for Cd and 1.0 Å for Si", "note": "The lattice lengths are the unstrained crystal's, and the bare levels the strained film's.", "hse06_gap_eV": 1.45, "r2scan_rvv10_gap_without_spin_orbit_coupling_eV": 1.13, "spin_orbit_coupling_included": true, "bare_ionisation_energy_eV": 5.37, "bare_electron_affinity_eV": 3.92}, "fit": "2 cells of CdSiAs₂(110) on 8 of YN(100), with [1-1-1] along [011], in 95.5 Å² and 248 atoms; the film is strained by +4.4% and +0.5% in the plane and −1.2% along its normal", "values": {"valence_offset_eV": 0.59, "conduction_offset_eV": 0.98, "work_of_separation_J_per_m2": 0.87, "shortest_distance_across_A": 1.74, "interface_dipole_eV": 1.98, "alignment": "staggered (type II), with the lower conduction edge in YN and the higher valence edge in CdSiAs₂"}, "standard_errors": {}, "definitions": {"valence_offset_eV": "The film's valence edge less the substrate's.", "conduction_offset_eV": "The film's conduction edge less the substrate's.", "work_of_separation_J_per_m2": "The energy to part the interface into two relaxed slabs, with the film still strained.", "shortest_distance_across_A": "The shortest distance between an atom of the substrate and one of the film.", "interface_dipole_eV": "How far joining raises the film's levels against the substrate's, from where a common vacuum level puts them."}, "search": ["the learned potential PET-MAD, with D3's dispersion, relaxed 32 placings, and has a work of separation of 0.89 J/m² for this one", "YN ends, before relaxing and in one cell of its face, in YN, YN at 2.4 Å", "CdSiAs₂ ends, before relaxing and in one cell of its face, in CdSiAs, As at 0.3 Å, CdSiAs at 2.2 Å, As at 2.4 Å"], "other_endings": [], "bonding": "shortest distance across 1.74 Å (Si–N, the film's atom first); contacts within 1.17 times their covalent radii and 0.7 Å of both atoms' shortest: Si–N 1.0 per nm² at 1.74 Å, As–N 1.0 per nm² at 1.96 Å, Cd–N 1.0 per nm² at 2.41 Å, As–Y 5.2 per nm² at 2.89–3.51 Å, Si–Y 2.1 per nm² at 3.02–3.37 Å, Cd–Y 2.1 per nm² at 3.40–3.65 Å", "structure": {"cell_A": [[-6.911, 0.0, 0.0], [-3.455, -13.822, 0.0], [0.0, 0.0, 60.48]], "symbols": "Y N Y N Y N Y N Y N Y N Y N Y N Y N Y N Y N Y N Y N Y N Y N Y N Y N Y N Y N Y N Y N Y N Y N Y N Y N Y N Y N Y N Y N Y N Y N Y N Y N Y N Y N Y N Y N Y N Y N Y N Y N Y N Y N Y N Y N Y N Y N Y N Y N Y N Y N Y N Y N Y N Y N Y N Y N Y N Y N Y N Y N Y N Y N Y N Y N Y N Y N Y N Y N Y N Y N Y N Y N Y N Y N Y N Y N Y N Y N Y N As Cd Si As As Cd Si As As Cd Si As As Cd Si As As Cd Si As As Cd Si As As Cd Si As As Cd Si As As Cd Si As As Cd Si As As Cd Si As As Cd Si As As Cd Si As As Cd Si As As Cd Si As As Cd Si As As Cd Si As As Cd Si As As Cd Si As As Cd Si As As Cd Si As As Cd Si As", "substrate_atoms": 160, "positions_from_the_learned_potential_A": [[-5.18, -8.64, 7.42], [-3.46, -6.91, 7.45], [-6.91, -10.37, 9.8], [-5.19, -8.64, 9.78], [-5.18, -8.64, 12.25], [-3.46, -10.37, 12.25], [-3.46, -6.91, 14.69], [-5.18, -8.64, 14.69], [-5.18, -8.64, 17.14], [-6.91, -6.91, 17.14], [-6.91, -10.37, 19.58], [-5.18, -8.64, 19.58], [-5.18, -8.64, 22.02], [-3.46, -10.37, 22.02], [-6.91, -10.37, 24.47], [-5.18, -8.64, 24.47], [-5.17, -8.65, 26.89], [-6.92, -6.89, 26.94], [-6.94, -10.35, 29.32], [-5.12, -8.59, 29.12], [-5.18, -5.18, 7.42], [-3.46, -3.46, 7.45], [-6.91, -6.91, 9.8], [-5.19, -5.18, 9.78], [-5.18, -5.18, 12.25], [-3.46, -6.91, 12.25], [-3.46, -3.46, 14.69], [-5.18, -5.18, 14.69], [-5.18, -5.18, 17.14], [-6.91, -3.46, 17.14], [-6.91, -6.91, 19.58], [-5.18, -5.18, 19.58], [-5.18, -5.18, 22.02], [-3.46, -6.91, 22.02], [-6.91, -6.91, 24.47], [-5.18, -5.18, 24.47], [-5.16, -5.19, 26.95], [-6.89, -3.42, 26.96], [-6.84, -7.0, 29.38], [-5.19, -5.13, 29.23], [-5.18, -1.73, 7.42], [-3.46, -0.0, 7.45], [-6.91, -3.46, 9.8], [-5.19, -1.73, 9.78], [-5.18, -1.73, 12.25], [-3.46, -3.46, 12.25], [-3.46, -0.0, 14.69], [-5.18, -1.73, 14.69], [-5.18, -1.73, 17.14], [-0.0, -0.0, 17.14], [-6.91, -3.46, 19.58], [-5.18, -1.73, 19.58], [-5.18, -1.73, 22.02], [-3.46, -3.46, 22.02], [-6.91, -3.46, 24.47], [-5.18, -1.73, 24.47], [-5.19, -1.73, 26.84], [-6.88, -0.04, 26.98], [-6.9, -3.56, 29.38], [-5.14, -1.82, 30.02], [-8.64, -8.64, 7.42], [-6.92, -6.91, 7.45], [-3.45, -10.37, 9.8], [-8.64, -8.64, 9.78], [-8.64, -8.64, 12.25], [-6.91, -10.37, 12.25], [-6.91, -6.91, 14.69], [-8.64, -8.64, 14.69], [-8.64, -8.64, 17.14], [-3.46, -6.91, 17.14], [-3.46, -10.37, 19.58], [-8.64, -8.64, 19.58], [-8.64, -8.64, 22.02], [-6.91, -10.37, 22.02], [-3.46, -10.37, 24.47], [-8.64, -8.64, 24.47], [-8.63, -8.64, 26.91], [-3.42, -6.88, 26.9], [-3.45, -10.33, 29.4], [-8.62, -8.63, 29.18], [-1.73, -5.18, 7.42], [-6.92, -3.46, 7.45], [-3.45, -6.91, 9.8], [-1.73, -5.18, 9.78], [-1.73, -5.18, 12.25], [-6.91, -6.91, 12.25], [-6.91, -3.46, 14.69], [-1.73, -5.18, 14.69], [-1.73, -5.18, 17.14], [-3.46, -3.46, 17.14], [-3.46, -6.91, 19.58], [-1.73, -5.18, 19.58], [-1.73, -5.18, 22.02], [-6.91, -6.91, 22.02], [-3.46, -6.91, 24.47], [-1.73, -5.18, 24.47], [-1.71, -5.22, 26.95], [-3.48, -3.43, 27.02], [-3.44, -6.97, 29.38], [-1.68, -5.2, 29.36], [-1.73, -1.73, 7.42], [-0.0, -0.0, 7.45], [-3.45, -3.46, 9.8], [-1.73, -1.73, 9.78], [-1.73, -1.73, 12.25], [-6.91, -3.46, 12.25], [-0.0, -0.0, 14.69], [-1.73, -1.73, 14.69], [-1.73, -1.73, 17.14], [-3.46, -0.0, 17.14], [-3.46, -3.46, 19.58], [-1.73, -1.73, 19.58], [-1.73, -1.73, 22.02], [-6.91, -3.46, 22.02], [-3.46, -3.46, 24.47], [-1.73, -1.73, 24.47], [-1.73, -1.73, 26.95], [-3.52, -0.03, 26.96], [-3.41, -3.49, 29.43], [-1.83, -1.62, 29.18], [-5.18, -12.1, 7.42], [-3.46, -10.37, 7.45], [-6.91, -13.82, 9.8], [-5.19, -12.09, 9.78], [-5.18, -12.09, 12.25], [-0.0, 0.0, 12.25], [-3.46, -10.37, 14.69], [-5.18, -12.09, 14.69], [-5.18, -12.09, 17.14], [-6.91, -10.37, 17.14], [-3.46, 0.0, 19.58], [-5.18, -12.09, 19.58], [-5.18, -12.09, 22.02], [-0.0, 0.0, 22.02], [-3.46, 0.0, 24.47], [-5.18, -12.09, 24.47], [-5.19, -12.07, 26.94], [-6.9, -10.38, 26.89], [-6.92, -13.77, 29.38], [-5.21, -12.14, 29.28], [-8.64, -12.1, 7.42], [-6.92, -10.37, 7.45], [-10.36, -13.82, 9.8], [-8.64, -12.09, 9.78], [-8.64, -12.09, 12.25], [-3.46, 0.0, 12.25], [-6.91, -10.37, 14.69], [-8.64, -12.09, 14.69], [-8.64, -12.09, 17.14], [-3.46, -10.37, 17.14], [0.0, 0.0, 19.58], [-8.64, -12.09, 19.58], [-8.64, -12.09, 22.02], [-3.46, 0.0, 22.02], [0.0, 0.0, 24.47], [-8.64, -12.09, 24.47], [-8.66, -12.1, 26.93], [-3.48, -10.38, 26.91], [-3.57, -13.74, 29.44], [-8.63, -12.03, 29.19], [-6.46, -9.81, 53.06], [-4.23, -8.6, 52.24], [-1.51, -4.96, 52.17], [-3.65, -5.91, 52.63], [-6.99, -6.19, 50.78], [-7.28, -8.92, 50.66], [-9.92, -12.29, 50.6], [-2.85, -9.88, 50.39], [-3.74, -6.43, 48.69], [-8.17, -5.41, 48.51], [-3.86, -8.84, 48.51], [-6.11, -9.62, 48.37], [-2.65, -9.62, 46.63], [-4.69, -5.39, 46.47], [-7.3, -8.85, 46.45], [-7.16, -6.44, 46.29], [-6.3, -9.9, 44.57], [-3.83, -8.85, 44.39], [-8.17, -5.4, 44.41], [-3.52, -6.16, 44.23], [-6.97, -6.16, 42.5], [-7.28, -8.85, 42.35], [-4.71, -5.4, 42.33], [-2.84, -9.9, 42.17], [-3.71, -6.45, 40.44], [-8.15, -5.39, 40.27], [-3.85, -8.86, 40.28], [-6.11, -9.62, 40.11], [-2.65, -9.62, 38.38], [-4.69, -5.39, 38.22], [-7.3, -8.85, 38.21], [-7.16, -6.44, 38.05], [-6.28, -9.92, 36.38], [-3.84, -8.77, 36.19], [-8.18, -5.38, 36.15], [-3.55, -6.1, 35.97], [-7.04, -6.12, 34.2], [-7.37, -8.82, 34.28], [-4.76, -5.35, 34.04], [-2.87, -9.95, 34.05], [-3.85, -6.58, 32.25], [-1.53, -5.19, 32.07], [-3.95, -8.98, 32.18], [-6.28, -9.3, 32.0], [-1.27, -2.9, 53.06], [-5.95, -1.69, 52.24], [-6.69, -11.87, 52.17], [-8.83, -12.82, 52.63], [-5.27, -13.1, 50.78], [-2.1, -2.01, 50.66], [-4.74, -5.37, 50.6], [-4.58, -2.97, 50.39], [-8.92, -13.34, 48.69], [-6.44, -12.32, 48.51], [-5.58, -1.93, 48.51], [-0.92, -2.71, 48.37], [-4.38, -2.71, 46.63], [-9.87, -12.3, 46.47], [-2.12, -1.94, 46.45], [-5.43, -13.35, 46.29], [-1.12, -2.99, 44.57], [-5.56, -1.94, 44.39], [-6.44, -12.32, 44.41], [-8.7, -13.08, 44.23], [-5.24, -13.07, 42.5], [-2.1, -1.94, 42.35], [-9.89, -12.31, 42.33], [-4.57, -2.98, 42.17], [-8.89, -13.36, 40.44], [-6.42, -12.31, 40.27], [-5.58, -1.95, 40.28], [-0.92, -2.71, 40.11], [-4.38, -2.71, 38.38], [-9.87, -12.3, 38.22], [-2.12, -1.94, 38.21], [-5.43, -13.35, 38.05], [-1.06, -3.0, 36.36], [-5.45, -2.02, 35.99], [-6.45, -12.32, 36.19], [-8.69, -13.13, 36.03], [-5.28, -13.09, 34.28], [-2.07, -1.96, 34.19], [-9.92, -12.33, 34.17], [-4.49, -2.97, 33.64], [-9.05, -13.23, 32.14], [-6.72, -11.83, 32.48], [-5.59, -1.82, 31.71], [-0.93, -2.54, 31.94]], "relaxed_positions_A": [[-5.18, -8.64, 7.42], [-3.46, -6.91, 7.45], [-6.91, -10.37, 9.8], [-5.19, -8.64, 9.78], [-5.18, -8.64, 12.25], [-3.46, -10.37, 12.25], [-3.46, -6.91, 14.69], [-5.18, -8.64, 14.69], [-5.18, -8.64, 17.14], [-6.91, -6.91, 17.14], [-6.91, -10.37, 19.58], [-5.18, -8.64, 19.58], [-5.18, -8.64, 22.02], [-3.46, -10.37, 22.02], [-6.91, -10.37, 24.47], [-5.18, -8.64, 24.47], [-5.17, -8.66, 26.86], [-6.91, -6.89, 26.9], [-6.92, -10.33, 29.29], [-5.11, -8.6, 29.08], [-5.18, -5.18, 7.42], [-3.46, -3.46, 7.45], [-6.91, -6.91, 9.8], [-5.19, -5.18, 9.78], [-5.18, -5.18, 12.25], [-3.46, -6.91, 12.25], [-3.46, -3.46, 14.69], [-5.18, -5.18, 14.69], [-5.18, -5.18, 17.14], [-6.91, -3.46, 17.14], [-6.91, -6.91, 19.58], [-5.18, -5.18, 19.58], [-5.18, -5.18, 22.02], [-3.46, -6.91, 22.02], [-6.91, -6.91, 24.47], [-5.18, -5.18, 24.47], [-5.16, -5.23, 26.92], [-6.9, -3.43, 26.97], [-6.82, -7.06, 29.42], [-5.16, -5.12, 29.19], [-5.18, -1.73, 7.42], [-3.46, -0.0, 7.45], [-6.91, -3.46, 9.8], [-5.19, -1.73, 9.78], [-5.18, -1.73, 12.25], [-3.46, -3.46, 12.25], [-3.46, 0.0, 14.69], [-5.18, -1.73, 14.69], [-5.18, -1.73, 17.14], [0.0, 0.0, 17.14], [-6.91, -3.46, 19.58], [-5.18, -1.73, 19.58], [-5.18, -1.73, 22.02], [-3.46, -3.46, 22.02], [-6.91, -3.46, 24.47], [-5.18, -1.73, 24.47], [-5.18, -1.73, 26.87], [-6.89, -0.04, 26.98], [-6.86, -3.63, 29.33], [-5.14, -1.78, 29.9], [-8.64, -8.64, 7.42], [-6.92, -6.91, 7.45], [-3.45, -10.37, 9.8], [-8.64, -8.64, 9.78], [-8.64, -8.64, 12.25], [-6.91, -10.37, 12.25], [-6.91, -6.91, 14.69], [-8.64, -8.64, 14.69], [-8.64, -8.64, 17.14], [-3.46, -6.91, 17.14], [-3.46, -10.37, 19.58], [-8.64, -8.64, 19.58], [-8.64, -8.64, 22.02], [-6.91, -10.37, 22.02], [-3.46, -10.37, 24.47], [-8.64, -8.64, 24.47], [-8.63, -8.64, 26.88], [-3.41, -6.88, 26.88], [-3.42, -10.28, 29.39], [-8.61, -8.64, 29.14], [-1.73, -5.18, 7.42], [-6.92, -3.46, 7.45], [-3.45, -6.91, 9.8], [-1.73, -5.18, 9.78], [-1.73, -5.18, 12.25], [-6.91, -6.91, 12.25], [-6.91, -3.46, 14.69], [-1.73, -5.18, 14.69], [-1.73, -5.18, 17.14], [-3.46, -3.46, 17.14], [-3.46, -6.91, 19.58], [-1.73, -5.18, 19.58], [-1.73, -5.18, 22.02], [-6.91, -6.91, 22.02], [-3.46, -6.91, 24.47], [-1.73, -5.18, 24.47], [-1.71, -5.24, 26.93], [-3.44, -3.42, 27.05], [-3.43, -7.02, 29.36], [-1.66, -5.23, 29.41], [-1.73, -1.73, 7.42], [-0.0, -0.0, 7.45], [-3.45, -3.46, 9.8], [-1.73, -1.73, 9.78], [-1.73, -1.73, 12.25], [-6.91, -3.46, 12.25], [0.0, 0.0, 14.69], [-1.73, -1.73, 14.69], [-1.73, -1.73, 17.14], [-3.46, 0.0, 17.14], [-3.46, -3.46, 19.58], [-1.73, -1.73, 19.58], [-1.73, -1.73, 22.02], [-6.91, -3.46, 22.02], [-3.46, -3.46, 24.47], [-1.73, -1.73, 24.47], [-1.71, -1.73, 27.0], [-3.47, -0.06, 27.02], [-3.46, -3.59, 29.41], [-1.67, -1.73, 29.42], [-5.18, -12.1, 7.42], [-3.46, -10.37, 7.45], [-6.91, -13.82, 9.8], [-5.19, -12.09, 9.78], [-5.18, -12.09, 12.25], [0.0, 0.0, 12.25], [-3.46, -10.37, 14.69], [-5.18, -12.09, 14.69], [-5.18, -12.09, 17.14], [-6.91, -10.37, 17.14], [-3.46, 0.0, 19.58], [-5.18, -12.09, 19.58], [-5.18, -12.09, 22.02], [0.0, 0.0, 22.02], [-3.46, 0.0, 24.47], [-5.18, -12.09, 24.47], [-5.18, -12.06, 26.91], [-6.88, -10.38, 26.86], [-6.93, -13.68, 29.4], [-5.21, -12.13, 29.26], [-8.64, -12.1, 7.42], [-6.92, -10.37, 7.45], [-10.36, -13.82, 9.8], [-8.64, -12.09, 9.78], [-8.64, -12.09, 12.25], [-3.46, 0.0, 12.25], [-6.91, -10.37, 14.69], [-8.64, -12.09, 14.69], [-8.64, -12.09, 17.14], [-3.46, -10.37, 17.14], [0.0, 0.0, 19.58], [-8.64, -12.09, 19.58], [-8.64, -12.09, 22.02], [-3.46, 0.0, 22.02], [0.0, 0.0, 24.47], [-8.64, -12.09, 24.47], [-8.65, -12.08, 26.9], [-3.46, -10.39, 26.87], [-3.51, -13.63, 29.41], [-8.58, -12.06, 29.16], [-6.69, -9.7, 52.93], [-4.46, -8.49, 52.1], [-1.75, -4.85, 52.03], [-3.88, -5.8, 52.5], [-7.23, -6.08, 50.65], [-7.52, -8.81, 50.52], [-10.16, -12.17, 50.47], [-3.09, -9.76, 50.25], [-3.97, -6.31, 48.56], [-8.4, -5.3, 48.37], [-4.09, -8.73, 48.38], [-6.34, -9.5, 48.23], [-2.88, -9.5, 46.49], [-4.93, -5.28, 46.34], [-7.54, -8.74, 46.32], [-7.39, -6.33, 46.16], [-6.53, -9.79, 44.43], [-4.07, -8.74, 44.26], [-8.41, -5.29, 44.27], [-3.75, -6.05, 44.1], [-7.2, -6.05, 42.37], [-7.52, -8.74, 42.21], [-4.95, -5.28, 42.2], [-3.08, -9.78, 42.04], [-3.94, -6.33, 40.31], [-8.38, -5.28, 40.14], [-4.09, -8.75, 40.15], [-6.34, -9.51, 39.98], [-2.88, -9.5, 38.25], [-4.93, -5.28, 38.09], [-7.54, -8.74, 38.08], [-7.39, -6.33, 37.92], [-6.52, -9.8, 36.24], [-4.1, -8.67, 36.08], [-8.43, -5.27, 36.0], [-3.79, -5.99, 35.84], [-7.29, -5.98, 34.02], [-7.63, -8.7, 34.13], [-4.98, -5.31, 33.88], [-3.1, -9.89, 34.0], [-4.08, -6.55, 32.14], [-1.73, -5.18, 31.82], [-4.07, -8.97, 32.04], [-6.43, -9.14, 31.91], [-1.51, -2.79, 52.93], [-6.19, -1.58, 52.1], [-6.93, -11.76, 52.03], [-9.06, -12.71, 52.5], [-5.5, -12.99, 50.65], [-2.34, -1.9, 50.52], [-4.98, -5.26, 50.47], [-4.82, -2.85, 50.25], [-9.15, -13.23, 48.56], [-6.67, -12.21, 48.37], [-5.82, -1.82, 48.38], [-1.16, -2.59, 48.23], [-4.61, -2.59, 46.49], [-10.11, -12.19, 46.34], [-2.36, -1.83, 46.32], [-5.67, -13.24, 46.16], [-1.35, -2.88, 44.43], [-5.79, -1.83, 44.26], [-6.68, -12.2, 44.27], [-8.94, -12.96, 44.1], [-5.48, -12.96, 42.37], [-2.34, -1.82, 42.21], [-10.13, -12.19, 42.2], [-4.8, -2.87, 42.04], [-9.13, -13.24, 40.31], [-6.66, -12.19, 40.14], [-5.81, -1.84, 40.15], [-1.16, -2.6, 39.98], [-4.61, -2.59, 38.25], [-10.11, -12.19, 38.09], [-2.36, -1.83, 38.08], [-5.67, -13.24, 37.92], [-1.37, -2.86, 36.13], [-5.75, -1.91, 35.9], [-6.66, -12.2, 36.06], [-8.87, -13.05, 35.94], [-5.44, -12.98, 34.17], [-2.58, -1.77, 34.01], [-10.08, -12.25, 34.09], [-4.91, -2.91, 33.47], [-9.12, -13.12, 32.08], [-6.85, -11.64, 32.43], [-5.74, -1.66, 31.52], [-1.33, -2.03, 31.33]], "largest_force_eV_per_A": 0.025}, "run_times": ["structure search with the learned potential PET-MAD and D3 (248 atoms): 288 s on 16 vCPUs (AMD EPYC).", "r²SCAN+rVV10 potentials and edges of a bulk crystal in our DFT code, 2 runs (2 to 8 atoms): 4 to 9 s each on 16 vCPUs (AMD EPYC, Intel Xeon).", "HSE06 band edges of a bulk crystal in our DFT code, 2 runs (2 to 8 atoms): 5 to 12 s each on 16 vCPUs (AMD EPYC).", "r²SCAN+rVV10 relaxation of a slab in our DFT code, 4 runs (88 to 248 atoms): 133 to 4,235 s each on 16 vCPUs (AMD EPYC, Intel Xeon).", "r²SCAN+rVV10 single point of a slab in our DFT code, 3 runs (88 to 248 atoms): 191 to 676 s each on 16 vCPUs (AMD EPYC, Intel Xeon).", "r²SCAN+rVV10 relaxation of a slab in our DFT code, with no result as it stopped with an error: 1,922 s on 16 vCPUs (Intel Xeon)."]}